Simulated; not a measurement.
{"material": "I4/mmm Sr₄As₂O(101) on P6₃/mmc LaSeF(0001)", "family": "junctions of semiconductors and insulators", "design": {"substrate": "LaSeF", "film": "Sr4As2O", "fit": 1}, "method": "One abrupt interface between two stoichiometric slabs in vacuum, at 0 K, with the film strained to the substrate. Indices are on the axes of each space group's standard setting. Each crystal was relaxed beforehand in r²SCAN+rVV10 in VASP. The learned potential PET-MAD ranked its faces and endings, and with D3 chose the arrangement, and but for magnetic metals and some other magnets set the film's thinning and inner displacements and each slab's far face, which DFT holds as they are. r²SCAN+rVV10 in our DFT code (PAW, 480 eV, dipole correction) relaxed up to 6 Å on each side of the interface, and the same atoms of each slab alone, for up to three pairs of endings. The values are those of the pair with the highest work of separation less the cost of its two cuts, which is the potential's less what the bare slabs gain in DFT. Band edges are those of the unstrained bulk crystals in HSE06, plus any spin–orbit shift from r²SCAN in VASP, lined up by the atoms' potentials in each slab's middle, and followed to the interface along any field there.", "check_against_measurements": {"summary": "The valence offsets were compared with published measurements on 103 pairs, whatever face was measured, and the conduction offsets on 40, many of them derived from measured gaps. They were 0.91 and 0.93 eV off (root mean square). Half of the valence offsets were within 0.38 eV, but 19 missed by over 1 eV, and the worst by 3.9 eV. Sorted afterwards, those with a face that is said to be made neutral by a partly filled plane, or with a warning of a field, did no better than predicting no change, and those with a gap of over 6 eV were about 1.2 eV off. The work and the dipole are unchecked. About a fifth of the library was added after this comparison: most of its magnets, ordered alloys and semimetals, every crystal of over 24 atoms, and those with Pr, Nd or a noble gas.", "properties": {"valence offset": {"bar": "missed, with a mean error in a change of 0.92 eV, against a bar of 0.35 and 1.76 for predicting no change", "least_change_taken_as_resolved": "0.95 eV"}, "conduction offset": {"bar": "missed, with a mean error in a change of 0.70 eV, against a bar of 0.35 and 1.42 for predicting no change", "least_change_taken_as_resolved": "0.95 eV"}}}, "known_limit": "Our DFT code often warns that a k-mesh, which is shifted off Γ, lacks the crystal's symmetry. For 107 bulk crystals with that warning, the HSE06 gaps were within 0.1 eV of VASP's. Its effect on the slabs is untested.", "warnings": ["Nothing tests how far the two crystals would react in time, or whether this interface could be grown. Other faces, endings or oxygen contents can give very different values."], "caution": "Some of these results are doubtful; see the notes after them.", "substrate": {"formula": "LaSeF", "space_group": "P6_3/mmc", "lattice_lengths_A": [4.205, 4.205, 8.193], "face": "(0001)", "cells_in_the_ending": 2, "outer_planes_before_relaxing": "LaF, Se₂ at 2.0 Å", "on_the_relaxed_bare_face": "each element's outermost atom lies at a depth of 0.0 Å for F, 1.1 Å for La and 2.7 Å for Se", "hse06_gap_eV": 2.45, "r2scan_rvv10_gap_without_spin_orbit_coupling_eV": 2.08, "spin_orbit_coupling_included": true, "bare_ionisation_energy_eV": 4.55, "bare_electron_affinity_eV": 2.1}, "film": {"formula": "Sr4As2O", "space_group": "I4/mmm", "lattice_lengths_A": [4.839, 4.839, 16.302], "face": "(101)", "cells_in_the_ending": 1, "outer_planes_before_relaxing": "SrO, Sr at 0.8 Å, As at 1.7 Å, Sr at 2.3 Å", "on_the_relaxed_bare_face": "each element's outermost atom lies at a depth of 0.0 Å for Sr, 0.1 Å for O and 1.9 Å for As", "note": "The lattice lengths are the unstrained crystal's, and the bare levels the strained film's.", "hse06_gap_eV": 1.75, "r2scan_rvv10_gap_without_spin_orbit_coupling_eV": 1.52, "spin_orbit_coupling_included": true, "bare_ionisation_energy_eV": 2.55, "bare_electron_affinity_eV": 0.81}, "fit": "3 cells of Sr₄As₂O(101) on 8 of LaSeF(0001), with [13-1] along [41-50], in 122.5 Å² and 225 atoms; the film is strained by +0.4% and −1.1% in the plane and +0.4% along its normal", "values": {"valence_offset_eV": 1.68, "conduction_offset_eV": 0.98, "work_of_separation_J_per_m2": 1.41, "shortest_distance_across_A": 2.16, "interface_dipole_eV": -0.31, "alignment": "staggered (type II), with the lower conduction edge in LaSeF and the higher valence edge in Sr₄As₂O"}, "standard_errors": {}, "definitions": {"valence_offset_eV": "The film's valence edge less the substrate's.", "conduction_offset_eV": "The film's conduction edge less the substrate's.", "work_of_separation_J_per_m2": "The energy to part the interface into two relaxed slabs, with the film still strained.", "shortest_distance_across_A": "The shortest distance between an atom of the substrate and one of the film.", "interface_dipole_eV": "How far joining raises the film's levels against the substrate's, from where a common vacuum level puts them."}, "search": ["the learned potential PET-MAD, with D3's dispersion, relaxed 32 placings of 4 pairs of endings, and has a work of separation of 1.47 J/m² for this one", "LaSeF(0001) is made neutral by a partly filled outer plane, and ends, before relaxing and in 2 cells of its face, in LaF, Se₂ at 2.0 Å", "Sr₄As₂O ends, before relaxing and in one cell of its face, in SrO, Sr at 0.8 Å, As at 1.7 Å, Sr at 2.3 Å"], "other_endings": ["in the same DFT with Sr₄As₂O ending in Sr, As at 0.9 Å, Sr at 1.5 Å, As at 2.1 Å, which ranks 0.49 J/m² behind: valence offset +1.35 eV, conduction offset +0.65 eV, dipole −0.19 eV and work of separation 0.92 J/m², with a bare ionisation energy of 3.00 eV for Sr₄As₂O and Sr–F nearest across (its joined cell's furthest atom, of Sr, moved 1.77 Å; less sure, for a field in a slab, a rearranged joined cell and the start of a reaction or of mixing)", "in the same DFT with LaSeF ending in Se, La₂F₂ at 2.0 Å, which ranks 0.88 J/m² behind: valence offset +2.42 eV, conduction offset +1.72 eV, dipole −1.99 eV and work of separation 0.60 J/m², with a bare ionisation energy of 6.96 eV for LaSeF and O–La nearest across (its joined cell's furthest atom, of F, moved 2.83 Å; less sure, for a field in a slab, charge in r²SCAN's own bands, a rearranged joined cell, a rearranged bare slab and the start of a reaction or of mixing)"], "bonding": "shortest distance across 2.16 Å (O–La, the film's atom first); contacts within 1.17 times their covalent radii and 0.7 Å of both atoms' shortest: O–La 2.4 per nm² at 2.16–2.40 Å, Sr–F 4.9 per nm² at 2.48–2.73 Å, As–La 2.4 per nm² at 2.95–3.36 Å, Sr–Se 8.2 per nm² at 3.05–3.40 Å", "structure": {"cell_A": [[-10.513, 3.642, 0.0], [-2.103, -10.926, 0.0], [0.0, 0.0, 57.6]], "symbols": "La F Se Se La F La F Se Se La F La F Se Se La F La F Se Se La F La F Se Se La F La F Se Se La F La F Se Se La F La F Se Se La F La F Se Se La F La F Se Se La F La F Se Se La F La F Se Se La F La F Se Se La F La F Se Se La F La F Se Se La F La F Se Se La F La F Se Se La F La F Se Se La F La F Se Se La F La F Se Se La F Sr As Sr As Sr Sr O Sr As Sr As Sr Sr O Sr As Sr As Sr Sr O Sr As Sr As Sr Sr O Sr As Sr As Sr Sr O Sr As Sr As Sr Sr O Sr As Sr As Sr Sr O Sr As Sr As Sr Sr O Sr As Sr As Sr Sr O Sr As Sr As Sr Sr O Sr As Sr As Sr Sr O Sr As Sr As Sr Sr O Sr As Sr As Sr Sr O Sr As Sr As Sr Sr O Sr As Sr As Sr Sr O", "substrate_atoms": 120, "positions_from_the_learned_potential_A": [[-6.52, 1.09, 7.99], [-9.94, -8.17, 6.89], [-4.21, -7.28, 9.67], [-8.45, -7.31, 9.59], [-8.4, -4.85, 11.66], [-6.32, -6.08, 11.67], [-8.41, 2.42, 11.69], [-6.28, 1.23, 11.7], [-4.21, -7.28, 13.73], [-8.41, -7.28, 13.73], [-6.31, -6.07, 15.78], [-8.41, -4.86, 15.78], [-6.31, 1.21, 15.78], [-8.41, 2.43, 15.78], [-4.21, -7.28, 17.83], [-8.41, -7.28, 17.83], [-8.41, -4.86, 19.88], [-6.31, -6.07, 19.88], [-8.41, 2.43, 19.88], [-6.31, 1.21, 19.88], [-4.21, -7.28, 21.93], [-8.41, -7.28, 21.93], [-6.38, -6.1, 23.85], [-8.43, -4.82, 23.95], [-6.28, 1.23, 23.96], [-8.41, 2.41, 23.99], [-4.18, -7.51, 25.98], [-8.41, -7.27, 25.87], [-8.49, 2.32, 28.21], [-6.16, 1.2, 28.49], [-4.42, -2.56, 7.99], [-5.74, -0.89, 6.89], [-0.0, 0.0, 9.67], [-4.24, -0.02, 9.59], [-6.29, -8.49, 11.66], [-4.22, -9.73, 11.67], [-6.31, -1.22, 11.69], [-4.18, -2.41, 11.7], [0.0, 0.0, 13.73], [-4.21, 0.0, 13.73], [-4.21, -9.71, 15.78], [-6.31, -8.5, 15.78], [-4.21, -2.43, 15.78], [-6.31, -1.21, 15.78], [0.0, 0.0, 17.83], [-4.21, 0.0, 17.83], [-6.31, -8.5, 19.88], [-4.21, -9.71, 19.88], [-6.31, -1.21, 19.88], [-4.21, -2.43, 19.88], [0.0, 0.0, 21.93], [-4.21, 0.0, 21.93], [-4.18, -9.75, 23.95], [-6.28, -8.52, 23.94], [-4.18, -2.37, 23.92], [-6.28, -1.19, 23.95], [-12.61, -7.27, 26.16], [-4.04, 0.03, 26.08], [-6.08, -1.05, 27.81], [-4.36, -2.69, 28.52], [-10.73, -6.2, 7.99], [-12.05, -4.53, 6.89], [-6.31, -3.64, 9.67], [-10.55, -3.66, 9.59], [-10.5, -1.21, 11.66], [-8.43, -2.44, 11.67], [-2.11, -8.5, 11.69], [-10.48, -6.06, 11.7], [-6.31, -3.64, 13.73], [-10.51, -3.64, 13.73], [-8.41, -2.43, 15.78], [-10.51, -1.21, 15.78], [-10.51, -6.07, 15.78], [-2.1, -8.5, 15.78], [-6.31, -3.64, 17.83], [-10.51, -3.64, 17.83], [-10.51, -1.21, 19.88], [-8.41, -2.43, 19.88], [-2.1, -8.5, 19.88], [-10.51, -6.07, 19.88], [-6.31, -3.64, 21.93], [-10.51, -3.64, 21.93], [-8.43, -2.4, 23.89], [-10.51, -1.22, 24.04], [-10.52, -6.08, 24.0], [-2.09, -8.51, 23.96], [-6.55, -3.44, 25.99], [-10.56, -3.75, 26.14], [-2.11, -8.43, 28.08], [-11.64, -6.61, 29.15], [-2.31, -6.2, 7.99], [-3.64, -4.53, 6.89], [-8.41, 0.0, 9.67], [-2.14, -3.66, 9.59], [-2.09, -1.21, 11.66], [-10.53, 1.2, 11.67], [-4.21, -4.86, 11.69], [-2.07, -6.06, 11.7], [-8.41, 0.0, 13.73], [-2.1, -3.64, 13.73], [-10.51, 1.21, 15.78], [-2.1, -1.21, 15.78], [-2.1, -6.07, 15.78], [-4.21, -4.86, 15.78], [-8.41, 0.0, 17.83], [-2.1, -3.64, 17.83], [-2.1, -1.21, 19.88], [-10.51, 1.21, 19.88], [-4.21, -4.86, 19.88], [-2.1, -6.07, 19.88], [-8.41, 0.0, 21.93], [-2.1, -3.64, 21.93], [-10.49, 1.23, 23.99], [-2.07, -1.23, 23.96], [-2.08, -6.09, 23.93], [-4.26, -4.86, 24.3], [-8.31, -0.0, 26.08], [-2.0, -3.53, 26.03], [-4.35, -4.88, 27.22], [-2.91, -6.15, 28.62], [-7.85, 0.4, 50.71], [-6.46, -1.99, 49.99], [-3.39, -2.44, 49.98], [-4.3, -5.74, 49.22], [-4.91, 0.18, 48.05], [-5.64, -3.41, 47.43], [-3.51, -2.23, 47.49], [-2.25, -4.43, 46.67], [-7.04, -0.97, 45.73], [-3.89, -1.59, 45.11], [-4.94, -4.64, 44.49], [-5.57, 1.32, 43.58], [-6.33, -2.21, 42.78], [-4.23, -0.99, 42.78], [-2.89, -3.32, 41.98], [-7.72, 0.21, 41.07], [-4.57, -0.41, 40.45], [-5.62, -3.46, 39.83], [-8.35, -8.42, 38.92], [-7.01, -1.03, 38.12], [-4.91, 0.18, 38.12], [-3.57, -2.14, 37.32], [-2.09, -4.68, 36.42], [-5.25, 0.77, 35.8], [-6.3, -2.28, 35.18], [-4.82, -4.82, 34.27], [-7.65, 0.13, 33.49], [-5.47, 1.22, 33.33], [-4.15, -0.88, 32.65], [-2.87, -3.6, 31.89], [-5.96, 1.91, 30.92], [-7.13, -1.2, 30.6], [-5.59, -3.8, 30.43], [-9.89, -6.08, 30.84], [-8.85, -7.27, 29.14], [-1.54, -5.67, 50.71], [-10.67, -4.41, 49.99], [-7.59, -4.87, 49.98], [-8.5, -8.17, 49.22], [-9.12, -2.24, 48.05], [-9.84, -5.84, 47.43], [-7.72, -4.66, 47.49], [-6.45, -6.85, 46.67], [-11.24, -3.4, 45.73], [-8.09, -4.02, 45.11], [-9.14, -7.06, 44.49], [-9.77, -1.11, 43.58], [-10.53, -4.64, 42.78], [-8.43, -3.42, 42.78], [-7.09, -5.75, 41.98], [-1.41, -5.86, 41.07], [-8.77, -2.84, 40.45], [-9.82, -5.88, 39.83], [-10.45, 0.07, 38.92], [-11.22, -3.46, 38.12], [-9.11, -2.24, 38.12], [-7.78, -4.57, 37.32], [-6.3, -7.11, 36.42], [-9.45, -1.66, 35.8], [-10.5, -4.7, 35.18], [-9.03, -7.24, 34.27], [-1.37, -5.96, 33.34], [-9.81, -1.03, 33.45], [-8.52, -3.2, 32.76], [-7.03, -5.9, 32.15], [-10.23, -0.07, 31.04], [-10.93, -3.33, 30.38], [-8.27, -5.14, 27.99], [-10.49, -1.21, 27.85], [-10.31, 1.02, 28.84], [-5.75, -8.09, 50.71], [-2.25, 0.44, 49.99], [-11.8, -7.3, 49.98], [-10.61, 0.33, 49.22], [-2.81, -8.31, 48.05], [-1.43, -0.98, 47.43], [-11.92, -7.09, 47.49], [-8.55, 1.64, 46.67], [-4.94, -9.47, 45.73], [-12.3, -6.45, 45.11], [-0.73, -2.21, 44.49], [-3.46, -7.18, 43.58], [-2.12, 0.21, 42.78], [-2.13, -9.49, 42.78], [-9.2, 2.75, 41.98], [-5.62, -8.29, 41.07], [-2.46, -8.91, 40.45], [-1.41, -1.03, 39.83], [-4.14, -6.0, 38.92], [-4.91, -9.53, 38.12], [-2.81, -8.31, 38.12], [-11.98, -7.0, 37.32], [-8.4, 1.39, 36.42], [-3.15, -7.73, 35.8], [-2.09, 0.15, 35.18], [-0.62, -2.39, 34.27], [-5.63, -8.29, 33.43], [-3.43, -7.29, 33.32], [-2.45, -9.6, 32.74], [-9.0, 2.52, 32.19], [-3.79, -6.6, 30.91], [-4.72, -9.59, 30.31], [-1.9, -1.42, 28.49], [-6.44, -8.1, 28.03], [-5.88, -5.56, 28.63]], "relaxed_positions_A": [[-6.52, 1.09, 7.99], [-9.94, -8.17, 6.89], [-4.21, -7.28, 9.67], [-8.45, -7.31, 9.59], [-8.4, -4.85, 11.66], [-6.32, -6.08, 11.67], [-8.41, 2.42, 11.69], [-6.28, 1.23, 11.7], [-4.21, -7.28, 13.73], [-8.41, -7.28, 13.73], [-6.31, -6.07, 15.78], [-8.41, -4.86, 15.78], [-6.31, 1.21, 15.78], [-8.41, 2.43, 15.78], [-4.21, -7.28, 17.83], [-8.41, -7.28, 17.83], [-8.41, -4.86, 19.88], [-6.31, -6.07, 19.88], [-8.41, 2.43, 19.88], [-6.31, 1.21, 19.88], [-4.21, -7.28, 21.93], [-8.41, -7.28, 21.93], [-6.37, -6.1, 23.9], [-8.44, -4.83, 23.95], [-6.28, 1.23, 23.99], [-8.42, 2.41, 24.0], [-4.22, -7.46, 25.99], [-8.43, -7.27, 25.89], [-8.48, 2.31, 28.22], [-6.14, 1.18, 28.49], [-4.42, -2.56, 7.99], [-5.74, -0.89, 6.89], [-0.0, 0.0, 9.67], [-4.24, -0.02, 9.59], [-6.29, -8.49, 11.66], [-4.22, -9.73, 11.67], [-6.31, -1.22, 11.69], [-4.18, -2.41, 11.7], [0.0, 0.0, 13.73], [-4.21, 0.0, 13.73], [-4.21, -9.71, 15.78], [-6.31, -8.5, 15.78], [-4.21, -2.43, 15.78], [-6.31, -1.21, 15.78], [0.0, 0.0, 17.83], [-4.21, 0.0, 17.83], [-6.31, -8.5, 19.88], [-4.21, -9.71, 19.88], [-6.31, -1.21, 19.88], [-4.21, -2.43, 19.88], [0.0, 0.0, 21.93], [-4.21, 0.0, 21.93], [-4.18, -9.75, 23.99], [-6.29, -8.51, 23.93], [-4.19, -2.38, 23.95], [-6.3, -1.2, 23.94], [-12.62, -7.28, 26.16], [-4.08, 0.02, 26.04], [-6.09, -1.05, 27.84], [-4.36, -2.65, 28.54], [-10.73, -6.2, 7.99], [-12.05, -4.53, 6.89], [-6.31, -3.64, 9.67], [-10.55, -3.66, 9.59], [-10.5, -1.21, 11.66], [-8.43, -2.44, 11.67], [-2.11, -8.5, 11.69], [-10.48, -6.06, 11.7], [-6.31, -3.64, 13.73], [-10.51, -3.64, 13.73], [-8.41, -2.43, 15.78], [-10.51, -1.21, 15.78], [-10.51, -6.07, 15.78], [-2.1, -8.5, 15.78], [-6.31, -3.64, 17.83], [-10.51, -3.64, 17.83], [-10.51, -1.21, 19.88], [-8.41, -2.43, 19.88], [-2.1, -8.5, 19.88], [-10.51, -6.07, 19.88], [-6.31, -3.64, 21.93], [-10.51, -3.64, 21.93], [-8.44, -2.41, 23.93], [-10.52, -1.21, 24.03], [-10.53, -6.08, 24.04], [-2.1, -8.5, 23.97], [-6.53, -3.48, 25.99], [-10.58, -3.72, 26.12], [-2.18, -8.47, 28.21], [-11.54, -6.6, 29.12], [-2.31, -6.2, 7.99], [-3.64, -4.53, 6.89], [-8.41, 0.0, 9.67], [-2.14, -3.66, 9.59], [-2.09, -1.21, 11.66], [-10.53, 1.2, 11.67], [-4.21, -4.86, 11.69], [-2.07, -6.06, 11.7], [-8.41, 0.0, 13.73], [-2.1, -3.64, 13.73], [-10.51, 1.21, 15.78], [-2.1, -1.21, 15.78], [-2.1, -6.07, 15.78], [-4.21, -4.86, 15.78], [-8.41, 0.0, 17.83], [-2.1, -3.64, 17.83], [-2.1, -1.21, 19.88], [-10.51, 1.21, 19.88], [-4.21, -4.86, 19.88], [-2.1, -6.07, 19.88], [-8.41, 0.0, 21.93], [-2.1, -3.64, 21.93], [-10.49, 1.24, 24.02], [-2.08, -1.23, 23.96], [-2.09, -6.09, 23.98], [-4.25, -4.84, 24.25], [-8.33, -0.03, 26.07], [-1.99, -3.55, 26.05], [-4.34, -4.86, 27.32], [-2.93, -6.21, 28.66], [-7.83, 0.4, 50.75], [-6.44, -1.99, 50.03], [-3.37, -2.45, 50.02], [-4.27, -5.75, 49.26], [-4.89, 0.18, 48.09], [-5.61, -3.42, 47.47], [-3.49, -2.24, 47.52], [-2.22, -4.43, 46.71], [-7.02, -0.98, 45.76], [-3.86, -1.6, 45.14], [-4.91, -4.64, 44.53], [-5.54, 1.31, 43.62], [-6.31, -2.22, 42.82], [-4.21, -1.0, 42.82], [-2.87, -3.33, 42.01], [-7.7, 0.2, 41.11], [-4.54, -0.42, 40.49], [-5.59, -3.46, 39.87], [-8.33, -8.43, 38.96], [-6.99, -1.04, 38.16], [-4.89, 0.18, 38.16], [-3.55, -2.15, 37.36], [-2.07, -4.69, 36.45], [-5.23, 0.76, 35.83], [-6.28, -2.28, 35.22], [-4.8, -4.82, 34.31], [-7.64, 0.11, 33.52], [-5.43, 1.18, 33.33], [-4.11, -0.9, 32.77], [-2.83, -3.58, 31.89], [-5.95, 1.84, 30.95], [-7.17, -1.21, 30.58], [-5.6, -3.77, 30.5], [-9.83, -6.11, 30.87], [-8.8, -7.29, 29.13], [-1.52, -5.67, 50.75], [-10.64, -4.42, 50.03], [-7.57, -4.88, 50.02], [-8.48, -8.18, 49.26], [-9.09, -2.25, 48.09], [-9.82, -5.85, 47.47], [-7.7, -4.67, 47.52], [-6.43, -6.86, 46.71], [-11.22, -3.41, 45.76], [-8.07, -4.03, 45.14], [-9.12, -7.07, 44.53], [-9.75, -1.11, 43.62], [-10.51, -4.65, 42.82], [-8.41, -3.43, 42.82], [-7.07, -5.75, 42.01], [-1.39, -5.87, 41.11], [-8.75, -2.85, 40.49], [-9.8, -5.89, 39.87], [-10.43, 0.07, 38.96], [-11.19, -3.47, 38.16], [-9.09, -2.25, 38.16], [-7.75, -4.57, 37.36], [-6.28, -7.12, 36.45], [-9.43, -1.67, 35.83], [-10.48, -4.71, 35.22], [-9.01, -7.25, 34.31], [-1.35, -5.95, 33.39], [-9.79, -1.05, 33.47], [-8.52, -3.23, 32.82], [-6.99, -5.92, 32.17], [-10.21, -0.06, 31.08], [-10.93, -3.37, 30.4], [-8.3, -5.09, 28.04], [-10.49, -1.23, 27.91], [-10.29, 1.02, 28.85], [-5.73, -8.1, 50.75], [-2.23, 0.43, 50.03], [-11.78, -7.31, 50.02], [-10.58, 0.32, 49.26], [-2.79, -8.32, 48.09], [-1.41, -0.99, 47.47], [-11.9, -7.1, 47.52], [-8.53, 1.64, 46.71], [-4.91, -9.48, 45.76], [-12.27, -6.45, 45.14], [-0.71, -2.21, 44.53], [-3.44, -7.18, 43.62], [-2.1, 0.21, 42.82], [-2.1, -9.5, 42.82], [-9.17, 2.74, 42.01], [-5.59, -8.3, 41.11], [-2.44, -8.92, 40.49], [-1.39, -1.04, 39.87], [-4.12, -6.0, 38.96], [-4.89, -9.54, 38.16], [-2.78, -8.32, 38.16], [-11.96, -7.0, 37.36], [-8.38, 1.38, 36.45], [-3.12, -7.74, 35.83], [-2.07, 0.14, 35.22], [-0.6, -2.4, 34.31], [-5.61, -8.29, 33.47], [-3.4, -7.3, 33.34], [-2.39, -9.6, 32.77], [-8.97, 2.51, 32.2], [-3.77, -6.58, 30.98], [-4.62, -9.55, 30.25], [-1.91, -1.45, 28.58], [-6.48, -8.05, 28.1], [-5.9, -5.48, 28.68]], "largest_force_eV_per_A": 0.018}, "notes_on_the_results": {"warnings": ["LaSeF's bare levels, and so the dipole, are those of its partly filled plane, and may be far from a real surface's. So may the line-up, where the crystals hardly bond.", "The joined cell has rearranged, moving an atom of F in LaSeF by 1.6 Å and an atom of Sr in Sr₄As₂O by 4.1 Å, and another search could end elsewhere.", "The crystals have begun to react or mix, and the values include that. These atoms have lost at least half of their shortest bonds to their own crystal, and are bonded to the other: 2 Sr of Sr₄As₂O (from O to F) and 1 Sr of Sr₄As₂O (from O to Se)."]}, "run_times": ["structure search with the learned potential PET-MAD and D3 (225 atoms): 440 s on 16 vCPUs (AMD EPYC).", "r²SCAN+rVV10 potentials and edges of a bulk crystal in our DFT code, 2 runs (6 to 7 atoms): 6 to 9 s each on 16 vCPUs (AMD EPYC, Intel Xeon).", "HSE06 band edges of a bulk crystal in our DFT code, 2 runs (6 to 7 atoms): 8 to 10 s each on 16 vCPUs (AMD EPYC).", "r²SCAN+rVV10 relaxation of a slab in our DFT code, 7 runs (105 to 225 atoms): 106 to 1,722 s each on 16 vCPUs (AMD EPYC).", "r²SCAN+rVV10 single point of a slab in our DFT code, 7 runs (105 to 225 atoms): 36 to 548 s each on 16 vCPUs (AMD EPYC, Intel Xeon)."]}